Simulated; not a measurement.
{"material": "Im-3m W(110) on Cm ScAl₃N₄(010) [wurtzite (11-20)]", "family": "metals on semiconductors and insulators", "design": {"substrate": "ScAl3N4", "film": "W", "fit": 1}, "method": "One abrupt interface between two stoichiometric slabs in vacuum, at 0 K, with the film strained to the substrate. Indices are on the axes of each space group's standard setting. Each crystal was relaxed beforehand in r²SCAN+rVV10 in VASP. The learned potential PET-MAD ranked its faces and endings, and with D3 chose the arrangement, and but for magnetic metals and some other magnets set the film's thinning and inner displacements and each slab's far face, which DFT holds as they are. r²SCAN+rVV10 in our DFT code (PAW, 480 eV, dipole correction) relaxed up to 6 Å on each side of the interface, and the same atoms of each slab alone, for up to three pairs of endings. The values are those of the pair with the highest work of separation less the cost of its two cuts, which is the potential's less what the bare slabs gain in DFT. Band edges are those of the unstrained bulk crystals in HSE06, plus any spin–orbit shift from r²SCAN in VASP, lined up by the atoms' potentials in each slab's middle, and followed to the interface along any field there.", "check_against_measurements": {"summary": "The barriers were compared with published measurements on 249 pairs, whatever face was measured and with a pair's two barriers related by its measured gap, and were 0.45 eV off for electrons and 0.53 for holes (root mean square), with the largest misses on wide gaps. Their differences between two substrates under one metal beat predicting none, though for electrons only narrowly without the gaps of over 5 eV, but those between two metals on one substrate didn't: they were 0.44 eV off against 0.38, though 70% of those measured at 0.2 eV or more had the right sign. The works were compared with those of 62 pairs, mostly from liquid drops on ceramics or glass and then raised by 28% (the median by which the solid metals' calculated surface energies exceed their liquids' measured surface tensions), and were 0.76 J/m² too high on average, most of all on nitrides, SiC and diamond, and their differences were worse than predicting none (1.04 against 0.54 J/m²). The dipole is unchecked. Where two metals' barriers were calculated to differ by 0.65 eV or more, the measured difference was typically a third of that, so a ranking of metals is the calculation's, and may not hold in real contacts. The 25 electron barriers that were calculated at 0.6 eV or less, with 1.5 eV or more for holes, were 0.5 eV too low on average. About a fifth of the library was added after this comparison: most of its magnets, ordered alloys and semimetals, every crystal of over 24 atoms, and those with Pr, Nd or a noble gas. Eleven electron barriers with those metals, seven of them Cr's, were then 0.77 eV off, or 0.43 without Cr on BN, which was 2.2 eV too low. Three more were stopped unfinished.", "properties": {"electron barrier": {"bar": "missed, with an error in a change of substrate of 0.63 eV, against a bar of 0.40 and 1.31 for predicting no change", "least_change_taken_as_resolved": "0.65 eV"}, "hole barrier": {"bar": "missed, with an error in a change of substrate of 0.80 eV, against a bar of 0.40 and 1.71 for predicting no change", "least_change_taken_as_resolved": "0.8 eV"}}, "failed": {"a barrier's change between two metals on one substrate": "an error of 0.44 eV, against a bar of 0.40 and 0.38 for predicting no change", "work of separation": "an error in a change of 1.04 J/m², against a bar of 0.45 and 0.54 for predicting no change"}}, "warnings": ["ScAl₃N₄ is a small ordered cell, which stands for a crystal whose mixed atoms are usually disordered. Its gap and band edges may differ from a random one's by a few tenths of an eV.", "Nothing tests how far the two crystals would react in time, or whether this interface could be grown. Other faces, endings or oxygen contents can give very different values."], "caution": "Some of these results are doubtful; see the notes after them.", "substrate": {"formula": "ScAl3N4", "space_group": "Cm", "lattice_lengths_A": [11.554, 3.202, 5.592], "face": "(010)", "cells_in_the_ending": 1, "outer_planes_before_relaxing": "ScAl₃N₄, ScAl₃N₄ at 1.6 Å", "on_the_relaxed_bare_face": "each element's outermost atom lies at a depth of 0.0 Å for Sc, 0.1 Å for N and 0.4 Å for Al", "hse06_gap_eV": 5.04, "r2scan_rvv10_gap_without_spin_orbit_coupling_eV": 4.23, "spin_orbit_coupling_included": false, "bare_ionisation_energy_eV": 6.02, "bare_electron_affinity_eV": 0.98}, "film": {"formula": "W", "space_group": "Im-3m", "lattice_lengths_A": [3.159, 3.159, 3.159], "face": "(110)", "cells_in_the_ending": 1, "outer_planes_before_relaxing": "W, W at 2.2 Å", "note": "The lattice lengths are the unstrained crystal's, and the bare levels the strained film's.", "bare_work_function_eV": 4.93}, "fit": "16 cells of W(110) on 2 of ScAl₃N₄(010), with [1-11] along [001], in 113.1 Å² and 288 atoms; the film is strained by +3.2% and −2.9% in the plane and +0.1% along its normal", "values": {"electron_barrier_eV": 2.22, "hole_barrier_eV": 2.82, "work_of_separation_J_per_m2": 2.54, "shortest_distance_across_A": 1.94, "interface_dipole_eV": 1.73}, "standard_errors": {}, "definitions": {"electron_barrier_eV": "The substrate's conduction edge less the Fermi level.", "hole_barrier_eV": "The Fermi level less the substrate's valence edge.", "work_of_separation_J_per_m2": "The energy to part the interface into two relaxed slabs, with the film still strained.", "shortest_distance_across_A": "The shortest distance between an atom of the substrate and one of the film.", "interface_dipole_eV": "How far joining raises the film's levels against the substrate's, from where a common vacuum level puts them."}, "search": ["the learned potential PET-MAD, with D3's dispersion, relaxed 32 placings, and has a work of separation of 2.63 J/m² for this one", "ScAl₃N₄ ends, before relaxing and in one cell of its face, in ScAl₃N₄, ScAl₃N₄ at 1.6 Å", "ScAl₃N₄'s indices are on its ordered cell's axes, and its (010) is the (11-20) face of its parent wurtzite"], "other_endings": [], "bonding": "shortest distance across 1.94 Å (W–N, the film's atom first); contacts within 1.17 times their covalent radii and 0.7 Å of both atoms' shortest: W–N 8.8 per nm² at 1.94–2.58 Å, W–Al 10.6 per nm² at 2.54–3.09 Å, W–Sc 2.7 per nm² at 2.56–3.23 Å", "structure": {"cell_A": [[5.592, 0.0, 0.0], [0.001, 20.222, 0.0], [0.0, 0.0, 44.8]], "symbols": "Sc Al Al Al N N N N Sc Al Al Al N N N N Sc Al Al Al N N N N Sc Al Al Al N N N N Sc Al Al Al N N N N Sc Al Al Al N N N N Sc Al Al Al N N N N Sc Al Al Al N N N N Sc Al Al Al N N N N Sc Al Al Al N N N N Sc Al Al Al N N N N Sc Al Al Al N N N N Sc Al Al Al N N N N Sc Al Al Al N N N N Sc Al Al Al N N N N Sc Al Al Al N N N N Sc Al Al Al N N N N Sc Al Al Al N N N N Sc Al Al Al N N N N Sc Al Al Al N N N N Sc Al Al Al N N N N Sc Al Al Al N N N N Sc Al Al Al N N N N Sc Al Al Al N N N N W W W W W W W W W W W W W W W W W W W W W W W W W W W W W W W W W W W W W W W W W W W W W W W W W W W W W W W W W W W W W W W W W W W W W W W W W W W W W W W W W W W W W W W W W W W W W W W W", "substrate_atoms": 192, "positions_from_the_learned_potential_A": [[2.72, 4.99, 6.87], [4.48, 2.71, 7.45], [3.01, 0.13, 7.32], [4.41, 7.66, 7.35], [4.64, 4.47, 7.15], [2.86, 1.93, 7.23], [4.55, 9.41, 6.95], [2.78, 6.93, 7.23], [0.03, 10.06, 8.54], [1.87, 7.6, 8.68], [5.57, 5.1, 8.64], [1.83, 2.55, 8.69], [2.0, 9.51, 8.68], [0.0, 7.06, 8.7], [1.73, 4.41, 8.56], [0.01, 2.03, 8.74], [2.77, 5.04, 10.22], [4.69, 2.62, 10.33], [2.84, 0.04, 10.29], [4.64, 7.6, 10.31], [4.78, 4.52, 10.29], [2.82, 2.01, 10.29], [4.58, 9.48, 10.22], [2.78, 7.12, 10.31], [0.0, 10.11, 11.87], [1.91, 7.68, 11.87], [0.04, 5.11, 11.87], [1.86, 2.54, 11.87], [2.0, 9.58, 11.87], [0.04, 7.07, 11.87], [1.76, 4.41, 11.87], [0.0, 2.08, 11.87], [2.8, 5.05, 13.48], [4.7, 2.63, 13.48], [2.83, 0.05, 13.48], [4.66, 7.6, 13.48], [4.79, 4.53, 13.48], [2.84, 2.01, 13.48], [4.55, 9.47, 13.48], [2.8, 7.13, 13.48], [0.0, 10.11, 15.08], [1.91, 7.68, 15.08], [0.04, 5.11, 15.08], [1.86, 2.54, 15.08], [2.0, 9.58, 15.08], [0.04, 7.07, 15.08], [1.76, 4.41, 15.08], [0.0, 2.08, 15.08], [2.8, 5.05, 16.68], [4.7, 2.63, 16.68], [2.83, 0.05, 16.68], [4.66, 7.6, 16.68], [4.79, 4.53, 16.68], [2.84, 2.01, 16.68], [4.55, 9.47, 16.68], [2.8, 7.13, 16.68], [0.0, 10.11, 18.28], [1.91, 7.68, 18.28], [0.04, 5.11, 18.28], [1.86, 2.54, 18.28], [2.0, 9.58, 18.28], [0.04, 7.07, 18.28], [1.76, 4.41, 18.28], [0.0, 2.08, 18.28], [2.81, 5.05, 19.88], [4.69, 2.63, 19.86], [2.79, 0.05, 19.86], [4.69, 7.6, 19.86], [4.8, 4.53, 19.88], [2.82, 2.01, 19.89], [4.58, 9.47, 19.89], [2.83, 7.13, 19.85], [0.07, 10.12, 21.45], [1.98, 7.68, 21.43], [0.07, 5.1, 21.45], [1.83, 2.56, 21.45], [2.06, 9.58, 21.48], [0.12, 7.07, 21.44], [1.8, 4.43, 21.53], [5.56, 2.09, 21.48], [2.82, 5.05, 23.16], [4.66, 2.63, 23.07], [2.61, 0.03, 23.02], [4.79, 7.62, 23.02], [4.79, 4.52, 23.06], [2.8, 1.98, 23.06], [4.65, 9.48, 23.07], [2.97, 7.11, 22.98], [0.14, 9.99, 24.69], [2.08, 7.65, 24.49], [0.02, 5.22, 24.59], [1.76, 2.45, 24.56], [2.18, 9.52, 24.61], [0.3, 7.08, 24.5], [1.69, 4.35, 24.7], [5.55, 2.04, 24.62], [2.72, 15.1, 6.87], [4.48, 12.82, 7.45], [3.01, 10.24, 7.32], [4.41, 17.77, 7.35], [4.64, 14.58, 7.15], [2.86, 12.04, 7.23], [4.55, 19.52, 6.95], [2.78, 17.04, 7.23], [0.03, 20.17, 8.54], [1.87, 17.71, 8.68], [5.57, 15.21, 8.64], [1.83, 12.66, 8.69], [2.01, 19.63, 8.68], [0.0, 17.17, 8.7], [1.73, 14.52, 8.56], [0.01, 12.14, 8.74], [2.77, 15.15, 10.22], [4.69, 12.73, 10.33], [2.84, 10.15, 10.29], [4.64, 17.71, 10.31], [4.78, 14.63, 10.29], [2.82, 12.12, 10.29], [4.58, 19.59, 10.22], [2.78, 17.23, 10.31], [0.0, 20.22, 11.87], [1.91, 17.79, 11.87], [0.04, 15.22, 11.87], [1.86, 12.66, 11.87], [2.0, 19.69, 11.87], [0.04, 17.18, 11.87], [1.76, 14.53, 11.87], [0.0, 12.19, 11.87], [2.8, 15.17, 13.48], [4.7, 12.74, 13.48], [2.83, 10.16, 13.48], [4.66, 17.71, 13.48], [4.79, 14.64, 13.48], [2.84, 12.12, 13.48], [4.55, 19.58, 13.48], [2.8, 17.25, 13.48], [0.0, 20.22, 15.08], [1.91, 17.79, 15.08], [0.04, 15.22, 15.08], [1.86, 12.66, 15.08], [2.0, 19.69, 15.08], [0.04, 17.18, 15.08], [1.76, 14.53, 15.08], [0.0, 12.19, 15.08], [2.8, 15.17, 16.68], [4.7, 12.74, 16.68], [2.83, 10.16, 16.68], [4.66, 17.71, 16.68], [4.79, 14.64, 16.68], [2.84, 12.12, 16.68], [4.55, 19.58, 16.68], [2.8, 17.25, 16.68], [0.0, 20.22, 18.28], [1.91, 17.79, 18.28], [0.04, 15.22, 18.28], [1.86, 12.66, 18.28], [2.0, 19.69, 18.28], [0.04, 17.18, 18.28], [1.76, 14.53, 18.28], [0.0, 12.19, 18.28], [2.79, 15.14, 19.91], [4.72, 12.73, 19.88], [2.86, 10.16, 19.86], [4.61, 17.71, 19.84], [4.79, 14.63, 19.88], [2.85, 12.13, 19.89], [4.51, 19.58, 19.86], [2.76, 17.22, 19.87], [5.48, 0.01, 21.47], [1.79, 17.77, 21.4], [0.02, 15.2, 21.46], [1.89, 12.68, 21.47], [1.86, 19.68, 21.41], [5.53, 17.15, 21.45], [1.77, 14.55, 21.59], [0.04, 12.19, 21.5], [2.75, 15.16, 23.26], [4.77, 12.68, 23.13], [2.94, 10.18, 23.03], [4.48, 17.72, 22.96], [4.75, 14.57, 23.04], [2.9, 12.13, 23.07], [4.31, 19.55, 23.0], [2.65, 17.21, 23.02], [5.2, 0.02, 24.63], [1.63, 17.81, 24.47], [5.52, 15.28, 24.52], [1.98, 12.7, 24.61], [1.59, 19.67, 24.54], [5.44, 17.14, 24.48], [1.68, 14.57, 24.98], [0.15, 12.06, 24.75], [4.5, 8.16, 37.93], [3.63, 6.9, 35.78], [4.5, 8.16, 33.55], [3.61, 6.89, 31.33], [4.43, 8.14, 29.14], [3.51, 6.86, 26.91], [1.71, 8.16, 37.93], [0.83, 6.9, 35.78], [1.71, 8.16, 33.55], [0.81, 6.9, 31.32], [1.66, 8.16, 29.08], [0.68, 6.97, 26.75], [0.66, 10.69, 37.93], [5.38, 9.43, 35.78], [0.66, 10.69, 33.55], [5.35, 9.42, 31.34], [0.64, 10.69, 29.13], [5.22, 9.4, 27.16], [3.46, 10.69, 37.93], [2.58, 9.43, 35.78], [3.45, 10.69, 33.55], [2.56, 9.43, 31.32], [3.4, 10.71, 29.08], [2.53, 9.43, 26.57], [5.2, 13.22, 37.93], [4.33, 11.95, 35.78], [5.2, 13.22, 33.55], [4.31, 11.96, 31.3], [5.16, 13.21, 29.05], [4.28, 12.0, 26.74], [2.41, 13.22, 37.93], [1.53, 11.95, 35.78], [2.41, 13.22, 33.55], [1.52, 11.97, 31.32], [2.4, 13.21, 29.03], [1.43, 11.88, 26.95], [1.36, 15.75, 37.93], [0.49, 14.48, 35.78], [1.36, 15.74, 33.55], [0.49, 14.48, 31.29], [1.37, 15.74, 29.04], [0.53, 14.5, 26.9], [4.15, 15.75, 37.93], [3.28, 14.48, 35.78], [4.15, 15.74, 33.55], [3.28, 14.49, 31.29], [4.2, 15.72, 29.03], [3.27, 14.48, 26.7], [0.31, 18.27, 37.93], [5.03, 17.01, 35.78], [0.31, 18.27, 33.55], [5.05, 17.0, 31.29], [0.4, 18.27, 29.05], [5.14, 17.1, 26.58], [3.11, 18.27, 37.93], [2.23, 17.01, 35.78], [3.11, 18.27, 33.55], [2.25, 17.0, 31.31], [3.17, 18.27, 29.1], [2.41, 17.04, 26.99], [4.85, 0.58, 37.93], [3.98, 19.54, 35.78], [4.85, 0.58, 33.55], [4.01, 19.53, 31.33], [4.95, 0.59, 29.12], [4.16, 19.56, 27.07], [2.06, 0.58, 37.93], [1.18, 19.54, 35.78], [2.06, 0.58, 33.55], [1.21, 19.53, 31.31], [2.09, 0.6, 29.1], [1.51, 19.56, 26.66], [1.01, 3.11, 37.93], [0.14, 1.84, 35.78], [1.01, 3.11, 33.55], [0.15, 1.85, 31.33], [1.02, 3.12, 29.08], [0.14, 1.91, 26.79], [3.8, 3.11, 37.93], [2.93, 1.84, 35.78], [3.8, 3.11, 33.55], [2.94, 1.84, 31.33], [3.8, 3.12, 29.13], [3.0, 1.83, 27.01], [5.55, 5.64, 37.93], [4.68, 4.37, 35.78], [5.55, 5.63, 33.55], [4.67, 4.38, 31.33], [5.55, 5.62, 29.06], [4.61, 4.39, 26.99], [2.76, 5.64, 37.93], [1.88, 4.37, 35.78], [2.76, 5.63, 33.55], [1.87, 4.38, 31.32], [2.69, 5.66, 29.07], [1.89, 4.35, 26.61]], "relaxed_positions_A": [[2.72, 4.99, 6.87], [4.48, 2.71, 7.45], [3.01, 0.13, 7.32], [4.41, 7.66, 7.35], [4.64, 4.47, 7.15], [2.86, 1.93, 7.23], [4.55, 9.41, 6.95], [2.78, 6.93, 7.23], [0.03, 10.06, 8.54], [1.87, 7.6, 8.68], [5.57, 5.1, 8.64], [1.83, 2.55, 8.69], [2.0, 9.51, 8.68], [0.0, 7.06, 8.7], [1.73, 4.41, 8.56], [0.01, 2.03, 8.74], [2.77, 5.04, 10.22], [4.69, 2.62, 10.33], [2.84, 0.04, 10.29], [4.64, 7.6, 10.31], [4.78, 4.52, 10.29], [2.82, 2.01, 10.29], [4.58, 9.48, 10.22], [2.78, 7.12, 10.31], [0.0, 10.11, 11.87], [1.91, 7.68, 11.87], [0.04, 5.11, 11.87], [1.86, 2.54, 11.87], [2.0, 9.58, 11.87], [0.04, 7.07, 11.87], [1.76, 4.41, 11.87], [0.0, 2.08, 11.87], [2.8, 5.05, 13.48], [4.7, 2.63, 13.48], [2.83, 0.05, 13.48], [4.66, 7.6, 13.48], [4.79, 4.53, 13.48], [2.84, 2.01, 13.48], [4.55, 9.47, 13.48], [2.8, 7.13, 13.48], [0.0, 10.11, 15.08], [1.91, 7.68, 15.08], [0.04, 5.11, 15.08], [1.86, 2.54, 15.08], [2.0, 9.58, 15.08], [0.04, 7.07, 15.08], [1.76, 4.41, 15.08], [0.0, 2.08, 15.08], [2.8, 5.05, 16.68], [4.7, 2.63, 16.68], [2.83, 0.05, 16.68], [4.66, 7.6, 16.68], [4.79, 4.53, 16.68], [2.84, 2.01, 16.68], [4.55, 9.47, 16.68], [2.8, 7.13, 16.68], [0.0, 10.11, 18.28], [1.91, 7.68, 18.28], [0.04, 5.11, 18.28], [1.86, 2.54, 18.28], [2.0, 9.58, 18.28], [0.04, 7.07, 18.28], [1.76, 4.41, 18.28], [0.0, 2.08, 18.28], [2.8, 5.04, 19.91], [4.69, 2.62, 19.87], [2.79, 0.06, 19.87], [4.68, 7.6, 19.87], [4.8, 4.53, 19.88], [2.81, 2.02, 19.89], [4.58, 9.48, 19.89], [2.83, 7.12, 19.85], [0.07, 10.1, 21.48], [1.98, 7.67, 21.44], [0.05, 5.1, 21.48], [1.82, 2.56, 21.47], [2.06, 9.58, 21.48], [0.11, 7.06, 21.43], [1.79, 4.43, 21.55], [5.56, 2.07, 21.47], [2.81, 5.04, 23.21], [4.65, 2.59, 23.09], [2.59, 0.02, 23.03], [4.79, 7.61, 23.03], [4.77, 4.49, 23.06], [2.77, 1.96, 23.06], [4.65, 9.47, 23.08], [2.97, 7.09, 22.97], [0.12, 9.98, 24.73], [2.09, 7.65, 24.52], [-0.01, 5.2, 24.6], [1.74, 2.42, 24.59], [2.15, 9.51, 24.61], [0.32, 7.04, 24.49], [1.64, 4.31, 24.71], [5.53, 1.94, 24.61], [2.72, 15.1, 6.87], [4.48, 12.82, 7.45], [3.01, 10.24, 7.32], [4.41, 17.77, 7.35], [4.64, 14.58, 7.15], [2.86, 12.04, 7.23], [4.55, 19.52, 6.95], [2.78, 17.04, 7.23], [0.03, 20.17, 8.54], [1.87, 17.71, 8.68], [5.57, 15.21, 8.64], [1.83, 12.66, 8.69], [2.01, 19.63, 8.68], [0.0, 17.17, 8.7], [1.73, 14.52, 8.56], [0.01, 12.14, 8.74], [2.77, 15.15, 10.22], [4.69, 12.73, 10.33], [2.84, 10.15, 10.29], [4.64, 17.71, 10.31], [4.78, 14.63, 10.29], [2.82, 12.12, 10.29], [4.58, 19.59, 10.22], [2.78, 17.23, 10.31], [0.0, 20.22, 11.87], [1.91, 17.79, 11.87], [0.04, 15.22, 11.87], [1.86, 12.66, 11.87], [2.0, 19.69, 11.87], [0.04, 17.18, 11.87], [1.76, 14.53, 11.87], [0.0, 12.19, 11.87], [2.8, 15.17, 13.48], [4.7, 12.74, 13.48], [2.83, 10.16, 13.48], [4.66, 17.71, 13.48], [4.79, 14.64, 13.48], [2.84, 12.12, 13.48], [4.55, 19.58, 13.48], [2.8, 17.25, 13.48], [0.0, 20.22, 15.08], [1.91, 17.79, 15.08], [0.04, 15.22, 15.08], [1.86, 12.66, 15.08], [2.0, 19.69, 15.08], [0.04, 17.18, 15.08], [1.76, 14.53, 15.08], [0.0, 12.19, 15.08], [2.8, 15.17, 16.68], [4.7, 12.74, 16.68], [2.83, 10.16, 16.68], [4.66, 17.71, 16.68], [4.79, 14.64, 16.68], [2.84, 12.12, 16.68], [4.55, 19.58, 16.68], [2.8, 17.25, 16.68], [0.0, 20.22, 18.28], [1.91, 17.79, 18.28], [0.04, 15.22, 18.28], [1.86, 12.66, 18.28], [2.0, 19.69, 18.28], [0.04, 17.18, 18.28], [1.76, 14.53, 18.28], [0.0, 12.19, 18.28], [2.78, 15.13, 19.93], [4.72, 12.73, 19.89], [2.86, 10.17, 19.87], [4.61, 17.71, 19.85], [4.79, 14.62, 19.87], [2.84, 12.14, 19.89], [4.51, 19.59, 19.86], [2.76, 17.2, 19.86], [5.47, -0.01, 21.5], [1.8, 17.76, 21.41], [0.01, 15.2, 21.47], [1.89, 12.67, 21.5], [1.85, 19.66, 21.39], [5.54, 17.15, 21.44], [1.76, 14.54, 21.6], [0.04, 12.18, 21.5], [2.74, 15.13, 23.29], [4.76, 12.68, 23.15], [2.93, 10.17, 23.06], [4.48, 17.69, 22.98], [4.74, 14.57, 23.03], [2.89, 12.13, 23.08], [4.28, 19.53, 22.99], [2.65, 17.17, 23.0], [5.13, -0.07, 24.67], [1.64, 17.76, 24.48], [5.49, 15.26, 24.55], [1.96, 12.68, 24.64], [1.55, 19.64, 24.51], [5.46, 17.12, 24.48], [1.65, 14.57, 25.01], [0.13, 12.05, 24.76], [4.5, 8.18, 37.95], [3.62, 6.91, 35.8], [4.5, 8.17, 33.57], [3.6, 6.9, 31.35], [4.42, 8.16, 29.15], [3.5, 6.9, 26.92], [1.7, 8.18, 37.95], [0.83, 6.91, 35.8], [1.7, 8.17, 33.57], [0.81, 6.91, 31.33], [1.67, 8.17, 29.11], [0.65, 6.97, 26.77], [0.65, 10.7, 37.95], [5.37, 9.44, 35.8], [0.65, 10.7, 33.57], [5.35, 9.43, 31.36], [0.64, 10.7, 29.15], [5.23, 9.39, 27.18], [3.45, 10.7, 37.95], [2.58, 9.44, 35.8], [3.45, 10.7, 33.57], [2.56, 9.44, 31.33], [3.39, 10.71, 29.11], [2.52, 9.44, 26.63], [5.2, 13.23, 37.95], [4.32, 11.97, 35.8], [5.2, 13.23, 33.57], [4.31, 11.97, 31.32], [5.15, 13.22, 29.07], [4.26, 12.01, 26.76], [2.4, 13.23, 37.95], [1.53, 11.97, 35.8], [2.4, 13.23, 33.57], [1.52, 11.98, 31.34], [2.4, 13.24, 29.06], [1.42, 11.89, 26.99], [1.35, 15.76, 37.95], [0.48, 14.49, 35.8], [1.35, 15.76, 33.57], [0.48, 14.49, 31.32], [1.36, 15.76, 29.07], [0.51, 14.51, 26.92], [4.15, 15.76, 37.95], [3.28, 14.49, 35.8], [4.15, 15.76, 33.57], [3.28, 14.5, 31.31], [4.2, 15.74, 29.07], [3.28, 14.5, 26.76], [0.3, 18.29, 37.95], [5.02, 17.02, 35.8], [0.3, 18.28, 33.57], [5.04, 17.02, 31.32], [0.38, 18.28, 29.08], [5.13, 17.12, 26.61], [3.1, 18.29, 37.95], [2.23, 17.02, 35.8], [3.1, 18.28, 33.57], [2.25, 17.01, 31.34], [3.16, 18.27, 29.12], [2.4, 17.08, 26.99], [4.85, 0.59, 37.95], [3.97, 19.55, 35.8], [4.85, 0.59, 33.57], [4.0, 19.55, 31.35], [4.92, 0.6, 29.15], [4.14, 19.54, 27.11], [2.05, 0.59, 37.95], [1.18, 19.55, 35.8], [2.05, 0.59, 33.57], [1.2, 19.54, 31.34], [2.06, 0.59, 29.12], [1.55, 19.54, 26.59], [1.0, 3.12, 37.95], [0.13, 1.86, 35.8], [1.0, 3.12, 33.57], [0.14, 1.86, 31.34], [1.0, 3.12, 29.11], [0.05, 1.92, 26.78], [3.8, 3.12, 37.95], [2.93, 1.86, 35.8], [3.8, 3.12, 33.57], [2.94, 1.85, 31.34], [3.78, 3.13, 29.14], [2.94, 1.84, 27.03], [5.55, 5.65, 37.95], [4.67, 4.38, 35.8], [5.55, 5.65, 33.57], [4.66, 4.39, 31.34], [5.55, 5.63, 29.08], [4.58, 4.37, 27.0], [2.75, 5.65, 37.95], [1.88, 4.38, 35.8], [2.75, 5.65, 33.57], [1.86, 4.38, 31.34], [2.7, 5.66, 29.08], [1.87, 4.36, 26.63]], "largest_force_eV_per_A": 0.075}, "notes_on_the_results": {"known_limit": "Against measurements of liquid metals on crystals with a gap, this method's works of separation did worse than predicting no change. They are those of ideal, clean faces, and can be many times the measured ones, above all on diamond, SiC and nitrides. Our DFT code often warns that a k-mesh, which is shifted off Γ, lacks the crystal's symmetry. For 107 bulk crystals with that warning, the HSE06 gaps were within 0.1 eV of VASP's. Its effect on the slabs is untested. "}, "run_times": ["structure search with the learned potential PET-MAD and D3 (288 atoms): 681 s on 16 vCPUs (AMD EPYC).", "r²SCAN+rVV10 potentials and edges of a bulk crystal in our DFT code (8 atoms): 4 s on 16 vCPUs (AMD EPYC).", "HSE06 band edges of a bulk crystal in our DFT code (8 atoms): 8 s on 16 vCPUs (AMD EPYC).", "r²SCAN+rVV10 relaxation of a slab in our DFT code (288 atoms): 966 s on 60 vCPUs (Intel Xeon).", "r²SCAN+rVV10 single point of a slab in our DFT code (288 atoms): 310 s on 60 vCPUs (Intel Xeon).", "r²SCAN+rVV10 relaxation of a slab in our DFT code, 2 runs (96 to 192 atoms): 242 to 277 s each on 16 vCPUs (AMD EPYC).", "r²SCAN+rVV10 single point of a slab in our DFT code, 2 runs (96 to 192 atoms): 152 to 415 s each on 16 vCPUs (AMD EPYC, Intel Xeon)."]}